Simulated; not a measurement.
{"title": "Electromigration barriers: the Al interstitial in Al3V", "crystal": {"formula": "Al3V", "structure": "D022", "space group": "I4/mmm (139)", "r²SCAN conventional cell's edges in Å, and its angles": [3.745, 3.745, 8.241, 90.0, 90.0, 90.0]}, "method": "Plane-wave PAW DFT in our DFT code, in a periodic cell of 108 sites, at the perfect crystal's lattice at 0 K, with no spin–orbit coupling or zero-point energy. The learned potential PET-MAD proposed the starting structures, and gives none of the values. Structures and vibrations are r²SCAN's, without spin, with 0.25 eV of Gaussian smearing and k-points about 0.25 Å⁻¹ apart. Energies are single points on an interpolated mesh that is three times as fine, extrapolated from 0.15 eV of smearing to none, each with a search for lower electronic and magnetic states at 0.40 Å⁻¹. PBEsol and RPBE take those structures, scaled to their own volumes of the crystal. The smooth cutoff's middle is 390 eV in r²SCAN and 360 eV in the others. Each energy is corrected to zero pressure, by r²SCAN's stress and bulk modulus. The vibrations of the saddle of hop 2 and the saddle of hop 3 were run separately, in 7 minutes on an H100, and aren't among its listed runs.", "lab_check": "This method missed its lab check. The main method differed from the measured values of 12 energies of vacancies' formation and migration by 12% on average; 5 elements' activation energies of self-diffusion by 3% on average; 5 elements' diffusion coefficients at high temperatures by a factor of 6.9 on average (all too low); 7 tracers' activation energies in compounds by 27% on average (5 too high); and 4 tracers' diffusion coefficients in compounds by a factor of 110 on average (all too low). Those are in Al, Co, Cu, Mo, MoSi2, Ni2Si, Ni3Al, NiAl, TiAl and W, and we found no firm value for Ru, Rh or Ir. Only the compounds' tracers were outside our limits. Compounds were taken as exactly stoichiometric, though a slight excess of one element can move their energies by more than these misses.", "our_tests": "In r²SCAN, in five or six crystals of high symmetry, cells of over twice the size moved 24 single defects' formation energies by 2% on average (0.13 eV at most), and 10 vacancies' barriers by 2% (0.08 eV). One of those cells' 9 searches for an interstitial missed its lowest form, by 0.2 eV. Denser k-points moved such energies by under 1% on average, and prefactors by up to threefold. A second search, on another potential, repeated 20 of 20 defects' barriers, and VASP's single points differed on 13 by under 1% on average (0.04 eV at most). A search can still miss a lower form or route. ", "about": "As this defect travels it carries 1 Al atom with it. A migration barrier is the highest saddle of the lowest route found on which the defect advances without end, over the lowest form that has the same atoms, which needn't lie on that route. How much it carries depends on its number too, so the activation energy adds its formation energy, with atoms taken from or given to the bulk. That is an effective energy at 300 °C, with the chemical potentials that the bulk's single defects set at the exact composition. Rates are from classical harmonic transition-state theory, with the forms in equilibrium with each other, and are poor for barriers under about 0.15 eV. All methods use r²SCAN's vibrations of all the free atoms, in which any mode under 1.0 THz counts as that, but for a saddle's unstable one. Diffusion is that of a walk on the listed hops. A hop with no prefactor of its own takes that of r²SCAN's limiting one, and a form with no vibrations of its own takes the entropy of r²SCAN's lowest. The walk's count of parallel paths can be threefold off. The temperatures stand for a working chip, an accelerated test and the hottest step in making its wiring, at zero pressure. The current's force isn't calculated here. Lengths are in Å, volumes in Å³, charges in e and moments in μB. Bader charges are rough, and are left out where the program found their basins unstable.", "search": {"about": "The potential tried the extra atom's hops, alone and in exchange with a neighbour. The defect could have at most two further misplaced atoms or empty sites, within about 5 Å. It sought no saddle over 7 eV. r²SCAN screened the likely hops by single points, and refined the lowest routes by climbing-image elastic bands.", "on the potential": {"forms": 7, "elastic bands": 784}, "in r²SCAN": {"single points": 17, "relaxations": 7, "elastic bands": 6}}, "effective formation energy of its lowest form, eV": {"r²SCAN": 5.13, "PBEsol": 4.99, "RPBE": 4.7, "spread": "0.43 eV, or 9% of their mean size"}, "supercell": [[0.0, -11.2342, 0.0], [-11.2342, 0.0, 0.0], [5.6171, -5.6171, -12.3617]], "perfect crystal, in r²SCAN": {"Al": {}, "V": {}}, "forms, with energies over each method's lowest": [{"form": 1, "energy, eV": {"r²SCAN": 0.0, "PBEsol": 0.0, "RPBE": 0.0}, "in r²SCAN": {"parts": [{"part": "Al interstitial", "neighbours": {"Al": "1 at 2.23, 4 at 2.36", "V": "4 at 2.79"}}], "dumbbell": "Al and Al share Al's site, 2.23 Å apart along about ⟨001⟩.", "other atoms far off any site, with that distance": [["Al", 1.12]], "structure": {"elements, in order": "Al82V27", "positions": [[-3.7446, -11.2462, -4.1295], [-1.8738, -11.2327, -6.1809], [-3.7447, -9.3618, -6.1809], [-0.0248, -11.2591, -4.1586], [1.8724, -11.2321, -6.1797], [0.0022, -9.3618, -6.1797], [-7.4645, -11.2591, -4.1586], [-5.6155, -11.2327, -6.1809], [-7.4915, -9.3619, -6.1797], [-5.6131, -9.3618, 0.0], [-3.7447, -9.3619, -2.063], [-5.5825, -7.4473, -2.0627], [-3.7447, -7.4776, -4.1295], [-1.8738, -7.491, -6.1809], [-3.7447, -5.615, -6.1821], [-1.8764, -9.3618, 0.0], [-0.2223, -9.3618, -2.2054], [-1.9069, -7.4472, -2.0627], [-0.0248, -7.4646, -4.1586], [1.8724, -7.4916, -6.1797], [0.0016, -5.6156, -6.1809], [-9.3618, -9.3619, -1.1164], [-7.2671, -9.3618, -2.2055], [-9.3618, -7.2672, -2.2054], [-7.4645, -7.4647, -4.1586], [-5.6156, -7.491, -6.1809], [-7.4909, -5.6156, -6.1809], [-1.8475, -13.0817, -8.2031], [0.0345, -13.0643, -10.299], [-1.8301, -11.1996, -10.299], [-5.621, -5.6211, 0.0], [-3.7447, -5.5981, -2.0581], [-5.598, -3.7448, -2.0581], [-3.7447, -3.7448, -4.1305], [-1.8744, -3.7448, -6.1821], [-3.7447, -13.1087, -6.1821], [1.8724, -13.0946, -8.2322], [3.7102, -13.0643, -10.299], [1.8723, -11.2152, -10.3036], [-1.8684, -5.6211, 0.0], [-0.0422, -5.5826, -2.0627], [-1.8914, -3.7448, -2.0582], [-0.0119, -3.7448, -4.1295], [1.8724, -3.7448, -6.1809], [0.0015, -13.1081, -6.1809], [-5.6419, -13.0817, -8.2031], [-3.7447, -12.8842, -10.1564], [-5.6593, -11.1996, -10.299], [-9.3619, -5.6131, 0.0], [-7.4472, -5.5826, -2.0627], [-9.3618, -3.7448, -2.063], [-7.4775, -3.7448, -4.1295], [-5.6149, -3.7447, -6.1821], [-7.4909, -13.1081, -6.1809], [-1.8604, -9.3618, -8.2322], [0.0191, -9.3618, -10.3036], [-1.8301, -7.524, -10.299], [-5.621, -1.8685, 0.0], [-3.7447, -1.8914, -2.0581], [-5.5825, -11.2765, -2.0628], [1.8723, -9.3618, -8.2312], [3.7257, -9.3618, -10.3036], [1.8724, -7.5085, -10.3037], [-1.8684, -1.8684, 0.0], [-0.0422, -1.9069, -2.0627], [-1.9068, -11.2765, -2.0627], [-5.6289, -9.3618, -8.2322], [-3.7447, -9.3618, -10.2988], [-5.6593, -7.524, -10.299], [-9.3618, -1.8764, 0.0], [-7.4472, -1.9069, -2.0628], [-9.3618, -11.4566, -2.2054], [-1.8475, -5.6419, -8.2031], [0.0346, -5.6593, -10.299], [-1.6501, -14.979, -10.1563], [1.8724, -5.629, -8.2322], [3.7102, -5.6594, -10.299], [1.8724, -14.9789, -10.2988], [-5.6419, -5.642, -8.2031], [-3.7447, -5.8394, -10.1563], [-5.8394, -14.979, -10.1563], [1.8724, 1.8724, 1.1164], [-3.7447, -11.2106, -8.2192], [0.0123, -11.222, -8.2363], [3.7325, -11.2219, -8.2363], [-5.5935, -9.3619, -4.1426], [-3.7447, -7.513, -8.2192], [-1.8958, -9.3619, -4.1426], [0.0122, -7.5016, -8.2364], [1.8724, -9.3619, -4.0848], [3.7325, -7.5017, -8.2364], [-7.5501, -7.5501, -0.0001], [-5.6048, -5.6049, -4.1254], [-3.7448, -3.7447, -8.2769], [-3.7448, -7.4829, 0.0], [-1.8846, -5.6049, -4.1254], [0.0236, -3.7447, -8.2192], [0.0605, -7.55, 0.0], [1.8724, -5.5936, -4.1426], [3.7212, -3.7447, -8.2192], [-7.4829, -3.7448, 0.0], [-5.6048, -1.8846, -4.1254], [-3.7447, -3.7448, 0.0], [-1.8845, -1.8847, -4.1254], [-0.0065, -3.7447, 0.0], [1.8724, -1.896, -4.1426], [-7.55, 0.0606, 0.0], [-3.7447, -0.0066, 0.0], [0.0606, 0.0606, 0.0]]}}}, {"form": 2, "energy, eV": {"r²SCAN": 0.91, "PBEsol": 0.5, "RPBE": 0.58}, "in r²SCAN": {"parts": [{"part": "Al interstitial", "neighbours": {"V": "2 at 2.31", "Al": "1 at 2.35, 2 at 2.41, 1 at 2.54"}}], "dumbbell": "Al and Al share Al's site, 2.35 Å apart along about ⟨100⟩.", "other atoms far off any site, with that distance": [["Al", 1.17]]}}, {"form": 3, "energy, eV": {"r²SCAN": 1.03, "PBEsol": 0.74, "RPBE": 0.82}, "in r²SCAN": {"parts": [{"part": "Al interstitial", "neighbours": {"V": "2 at 2.24", "Al": "3 at 2.30, 1 at 2.47"}}]}}], "hops, with energies likewise": [{"hop": 1, "from form": 1, "to form": 1, "moves": ["Al goes 1.98 Å, from Al's site to off the sites", "Al goes 1.98 Å, from off the sites to Al's site", "Al goes 1.12 Å along about ⟨001⟩, from off the sites to Al's site", "Al goes 1.12 Å along about ⟨001⟩, from Al's site to off the sites"], "saddle, eV": {"r²SCAN": 0.89, "PBEsol": 0.77, "RPBE": 0.76}, "r²SCAN Vineyard prefactor from form 1, THz": 3.9}, {"hop": 2, "from form": 3, "to form": 2, "moves": ["Al goes 0.8 Å, from Al's site to off the sites", "Al goes 0.76 Å"], "saddle, eV": {"r²SCAN": 1.05, "PBEsol": 0.74, "RPBE": 0.82}, "r²SCAN Vineyard prefactor from form 1, THz": 6.1}, {"hop": 3, "from form": 3, "to form": 3, "moves": ["Al goes 1.23 Å along about ⟨001⟩, from off the sites to Al's site", "Al goes 1.23 Å along about ⟨001⟩, from Al's site to off the sites"], "saddle, eV": {"r²SCAN": 1.26, "PBEsol": 0.99, "RPBE": 1.05}, "r²SCAN Vineyard prefactor from form 1, THz": 2.6, "note": "To within 0.15 Å, its saddle is also that of hop 4, and they share its rate in the diffusion."}, {"hop": 4, "from form": 3, "to form": 2, "moves": ["Al goes 1.68 Å along about ⟨101⟩, from Al's site to off the sites", "Al goes 1.56 Å along about ⟨001⟩, from off the sites to Al's site", "Al goes 1.09 Å along about ⟨100⟩, from Al's site to off the sites"], "saddle, eV": {"r²SCAN": 1.26, "PBEsol": 0.99, "RPBE": 1.05}, "r²SCAN Vineyard prefactor from form 1, THz": 2.6, "note": "To within 0.15 Å, its saddle is also that of hop 3, and they share its rate in the diffusion."}], "directions": {"in the basal plane": {"the hops in one period of r²SCAN's route, each in some orientation and sense": [1], "limiting hop": {"r²SCAN": 1, "PBEsol": 2, "RPBE": 1}, "migration barrier, eV": {"r²SCAN": 0.89, "PBEsol": 0.74, "RPBE": 0.76, "spread": "0.15 eV, or 19% of their mean size"}, "activation energy, with its formation, eV": {"r²SCAN": 6.02, "PBEsol": 5.74, "RPBE": 5.46, "spread": "0.57 eV, or 10% of their mean size"}, "r²SCAN migration volume": 2.0, "rates": {"r²SCAN unstable mode, i THz": 3.0, "r²SCAN Vineyard prefactor from form 1, in the fixed cell, THz": 3.9, "prefactor with thermal expansion, as used, THz": 7.3, "prefactor in a method with another limiting hop or lowest form, from r²SCAN's vibrations of those, with thermal expansion, as used, THz": {"PBEsol": 25.0}, "log10 of the passages over one such saddle each way, per second, over the number of defects in the lowest form": {"100 °C": {"r²SCAN": 0.8, "PBEsol": 3.4, "RPBE": 2.6, "spread": 2.6}, "300 °C": {"r²SCAN": 5.0, "PBEsol": 6.9, "RPBE": 6.2, "spread": 1.9}, "400 °C": {"r²SCAN": 6.2, "PBEsol": 7.8, "RPBE": 7.2, "spread": 1.6}}}, "log10 of the defect's own diffusion coefficient at 300 °C, in cm²/s": {"r²SCAN": -9.8, "PBEsol": -7.9, "RPBE": -8.4}, "limiting saddle, in r²SCAN": {"moving atoms": [{"element": "Al", "off the straight line": 0.21, "neighbours": {"Al": "1 at 2.26, 2 at 2.35, 1 at 2.42, 1 at 2.63", "V": "1 at 2.46, 2 at 2.76"}}, {"element": "Al", "off the straight line": 0.21, "neighbours": {"Al": "1 at 2.26, 2 at 2.35, 1 at 2.42, 1 at 2.63", "V": "1 at 2.46, 2 at 2.76"}}, {"element": "Al", "off the straight line": 0.1, "neighbours": {"Al": "1 at 2.42, 1 at 2.53, 2 at 2.57, 1 at 2.62, 1 at 3.05", "V": "2 at 2.63, 2 at 2.71"}}, {"element": "Al", "off the straight line": 0.1, "neighbours": {"Al": "1 at 2.42, 1 at 2.53, 2 at 2.57, 1 at 2.62, 1 at 3.05", "V": "2 at 2.63, 2 at 2.71"}}], "structure": {"elements, in order": "Al82V27", "positions": [[-3.7304, -11.2507, -4.1542], [-1.8724, -11.2559, -6.2061], [-3.7343, -9.3619, -6.1818], [-0.0143, -11.2507, -4.1542], [1.8721, -11.2312, -6.1719], [-0.0104, -9.3618, -6.1818], [-7.4895, -11.2394, -4.1408], [-5.6168, -11.2312, -6.1719], [-7.4895, -9.3619, -6.1718], [-5.5123, -9.3618, -0.4138], [-3.666, -9.3618, -2.1487], [-5.5988, -7.4413, -2.1194], [-3.7304, -7.473, -4.1542], [-1.8724, -7.4678, -6.2062], [-3.7399, -5.6151, -6.192], [-1.8724, -9.3618, -0.0109], [-0.0787, -9.3618, -2.1487], [-1.8723, -7.4534, -2.073], [-0.0143, -7.473, -4.1542], [1.8721, -7.4925, -6.1719], [-0.0048, -5.6151, -6.192], [-9.4665, -9.3618, -0.4138], [-7.4894, -9.3618, -2.131], [-9.3801, -7.4413, -2.1194], [-7.4894, -7.4843, -4.1408], [-5.6168, -7.4925, -6.1719], [-7.4894, -5.6218, -6.1643], [-1.8723, -13.168, -8.3696], [0.1384, -12.8176, -10.2602], [-1.8723, -11.1843, -10.3017], [-5.6132, -5.6005, -0.0434], [-3.7343, -5.6008, -2.0769], [-5.6145, -3.7448, -2.0736], [-3.7459, -3.7447, -4.1405], [-1.8724, -3.7448, -6.2007], [-3.7399, -13.1085, -6.192], [1.9088, -13.0834, -8.2116], [3.7447, -13.1084, -10.3056], [1.9628, -11.1616, -10.3052], [-1.8724, -5.6069, -0.0405], [-0.0104, -5.6008, -2.0769], [-1.8724, -3.7447, -2.0846], [0.0012, -3.7447, -4.1404], [1.8845, -3.7448, -6.1715], [-0.0048, -13.1086, -6.192], [-5.6535, -13.0834, -8.2116], [-3.8831, -12.8175, -10.2602], [-5.7075, -11.1616, -10.3052], [-9.3656, -5.6005, -0.0434], [-7.4894, -5.6077, -2.0649], [-9.3644, -3.7448, -2.0736], [-7.4894, -3.7448, -4.1234], [-5.6292, -3.7447, -6.1716], [-7.4894, -13.1019, -6.1643], [-1.8723, -9.3618, -8.2348], [0.0227, -9.3618, -10.3057], [-1.8724, -7.5394, -10.3017], [-5.6133, -1.889, -0.0434], [-3.7344, -1.8887, -2.0769], [-5.5988, -11.2823, -2.1194], [1.8786, -9.3618, -8.2109], [3.7447, -9.3619, -10.3041], [1.9629, -7.5621, -10.3052], [-1.8723, -1.8826, -0.0405], [-0.0104, -1.8887, -2.0769], [-1.8724, -11.2702, -2.073], [-5.6233, -9.3618, -8.2109], [-3.7674, -9.3619, -10.3057], [-5.7075, -7.5621, -10.3052], [-9.3657, -1.889, -0.0434], [-7.4895, -1.8819, -2.0649], [-9.3801, -11.2823, -2.1194], [-1.8724, -5.5557, -8.3696], [0.1384, -5.9062, -10.2602], [-0.7404, -14.979, -10.5041], [1.9088, -5.6403, -8.2116], [3.7448, -5.6153, -10.3056], [1.8824, -14.979, -10.3021], [-5.6535, -5.6403, -8.2116], [-3.8831, -5.9061, -10.2602], [-5.6271, -14.9789, -10.3021], [2.6127, 1.8724, 1.8576], [-3.7553, -11.2162, -8.2278], [0.0106, -11.2162, -8.2278], [3.7447, -11.2141, -8.2306], [-5.6098, -9.3618, -4.1175], [-3.7553, -7.5075, -8.2278], [-1.8724, -9.3619, -4.1365], [0.0107, -7.5075, -8.2278], [1.8651, -9.3618, -4.1174], [3.7447, -7.5096, -8.2306], [-7.4894, -7.5696, 0.0842], [-5.6219, -5.6181, -4.1157], [-3.8321, -3.7448, -8.1902], [-3.7366, -7.4704, -0.0102], [-1.8723, -5.6058, -4.1359], [0.0875, -3.7448, -8.1901], [-0.0081, -7.4704, -0.0102], [1.8773, -5.6181, -4.1157], [3.7447, -3.7447, -8.2429], [-7.4894, -3.7447, -0.0053], [-5.622, -1.8714, -4.1157], [-3.7343, -3.7447, -0.0112], [-1.8724, -1.8837, -4.1359], [-0.0104, -3.7448, -0.0112], [1.8772, -1.8714, -4.1157], [-7.4894, 0.0802, 0.0842], [-3.7366, -0.0191, -0.0102], [-0.0081, -0.0191, -0.0102]]}}}, "along c": {"the hops in one period of r²SCAN's route, each in some orientation and sense": [4, 2, 4, 2], "limiting hop": {"r²SCAN": 4, "PBEsol": 4, "RPBE": 4}, "migration barrier, eV": {"r²SCAN": 1.26, "PBEsol": 0.99, "RPBE": 1.05, "spread": "0.27 eV, or 25% of their mean size"}, "form 1 isn't on this route, whose barrier from its own lowest form is, in eV": {"r²SCAN": 0.35, "PBEsol": 0.48, "RPBE": 0.47}, "activation energy, with its formation, eV": {"r²SCAN": 6.39, "PBEsol": 5.98, "RPBE": 5.75, "spread": "0.64 eV, or 11% of their mean size"}, "r²SCAN migration volume": 5.2, "rates": {"r²SCAN unstable mode, i THz": 3.2, "r²SCAN Vineyard prefactor from form 1, in the fixed cell, THz": 2.6, "prefactor with thermal expansion, as used, THz": 13.0, "log10 of the passages over one such saddle each way, per second, over the number of defects in the lowest form": {"100 °C": {"r²SCAN": -3.9, "PBEsol": -0.2, "RPBE": -1.1, "spread": 3.7}, "300 °C": {"r²SCAN": 2.0, "PBEsol": 4.5, "RPBE": 3.9, "spread": 2.5}, "400 °C": {"r²SCAN": 3.7, "PBEsol": 5.7, "RPBE": 5.2, "spread": 2.0}}}, "log10 of the defect's own diffusion coefficient at 300 °C, in cm²/s": {"r²SCAN": -12.4, "PBEsol": -10.0, "RPBE": -10.6}, "limiting saddle, in r²SCAN": {"moving atoms": [{"element": "Al", "off the straight line": 0.25, "neighbours": {"Al": "1 at 2.30, 2 at 2.37, 4 at 2.82", "V": "2 at 2.32"}}, {"element": "Al", "off the straight line": 0.04, "neighbours": {"Al": "1 at 2.30, 2 at 2.37, 4 at 2.82", "V": "2 at 2.32"}}, {"element": "Al", "off the straight line": 0.12, "neighbours": {"Al": "1 at 2.37, 1 at 2.57, 2 at 2.68, 1 at 2.75, 1 at 2.83, 2 at 2.93", "V": "2 at 2.56, 2 at 2.96"}}], "structure": {"elements, in order": "Al82V27", "positions": [[-3.9477, -11.2342, -3.9095], [-3.6905, -9.4119, -6.1867], [0.2115, -11.2342, -3.9094], [1.894, -11.2342, -6.1834], [-0.0457, -9.4118, -6.1867], [-7.4852, -11.2342, -4.1165], [-5.6302, -11.2342, -6.1834], [-7.4852, -9.3529, -6.164], [-5.6031, -9.3522, -0.0058], [-3.7426, -9.3092, -2.0524], [-5.6266, -7.4742, -2.0524], [-3.7807, -7.4402, -4.1371], [-1.8681, -7.4721, -6.19], [-3.7494, -5.6172, -6.2094], [-1.8681, -9.3614, -0.0259], [0.0063, -9.3092, -2.0525], [-1.8681, -7.4387, -2.049], [0.0444, -7.4402, -4.1371], [1.8712, -7.4949, -6.1867], [0.0132, -5.6171, -6.2094], [-9.3673, -9.3521, -0.0058], [-7.4852, -9.3352, -2.0618], [-9.3438, -7.4742, -2.0524], [-7.4852, -7.4701, -4.1254], [-5.6074, -7.4949, -6.1867], [-7.4852, -5.6171, -6.1867], [-1.8681, -13.3138, -8.4639], [0.0569, -13.1087, -10.3209], [-1.8681, -11.2342, -10.2575], [-5.6124, -5.6171, 0.0142], [-3.7603, -5.6172, -2.0517], [-5.6266, -3.7601, -2.0524], [-3.7807, -3.7941, -4.1371], [-1.8681, -3.7622, -6.19], [-3.6905, -13.0566, -6.1867], [1.926, -13.1468, -8.2363], [3.749, -13.1264, -10.3216], [1.9274, -11.2342, -10.3243], [-1.8681, -5.6171, -0.0058], [0.024, -5.6171, -2.0517], [-1.8681, -3.7956, -2.049], [0.0444, -3.7941, -4.1371], [1.8712, -3.7394, -6.1867], [-0.0457, -13.0566, -6.1867], [-5.6622, -13.1468, -8.2363], [-3.7931, -13.1087, -10.3209], [-5.6636, -11.2342, -10.3244], [-9.358, -5.6171, 0.0142], [-7.4852, -5.6171, -2.0433], [-9.3438, -3.7601, -2.0524], [-7.4852, -3.7642, -4.1254], [-5.6074, -3.7394, -6.1867], [-7.4852, -13.1156, -6.164], [-1.8681, -9.1547, -8.4639], [0.0569, -9.3598, -10.3209], [-1.8681, -7.4399, -10.3719], [-5.6031, -1.8821, -0.0058], [-3.7426, -1.9251, -2.0525], [-5.6625, -11.2342, -2.0014], [1.926, -9.3217, -8.2363], [3.749, -9.3421, -10.3216], [1.8919, -7.4757, -10.321], [-1.8681, -1.8729, -0.0259], [0.0063, -1.9251, -2.0525], [-1.8681, -11.2342, -2.1158], [-5.6622, -9.3217, -8.2363], [-3.7931, -9.3598, -10.3209], [-5.6281, -7.4757, -10.321], [-9.3673, -1.8821, -0.0058], [-7.4852, -1.899, -2.0619], [-9.3079, -11.2342, -2.0014], [-1.8681, -5.6171, -8.2568], [0.0309, -5.6171, -10.3115], [-1.8681, -15.0286, -10.3719], [1.896, -5.6171, -8.248], [3.749, -5.6171, -10.33], [1.8919, -14.9928, -10.321], [-5.6322, -5.6171, -8.248], [-3.7671, -5.6171, -10.3115], [-5.6281, -14.9928, -10.321], [-1.8681, -11.2342, -5.0361], [-1.8681, -11.2342, -7.3373], [-3.9755, -11.2342, -8.3151], [0.2392, -11.2342, -8.3151], [3.749, -11.2342, -8.2441], [-5.6482, -9.3268, -4.1077], [-3.7755, -7.4542, -8.2656], [-1.8681, -9.1268, -4.0582], [0.0393, -7.4542, -8.2656], [1.912, -9.3268, -4.1077], [3.749, -7.469, -8.2538], [-7.4852, -7.4838, 0.018], [-5.6334, -5.6171, -4.1196], [-3.7755, -3.7801, -8.2656], [-3.7404, -7.4894, -0.0058], [-1.8681, -5.6172, -4.1293], [0.0393, -3.7801, -8.2656], [0.0041, -7.4894, -0.0058], [1.8971, -5.6171, -4.1196], [3.749, -3.7653, -8.2538], [-7.4852, -3.7504, 0.018], [-5.6482, -1.9075, -4.1077], [-3.7404, -3.7449, -0.0058], [-1.8681, -2.1074, -4.0582], [0.0041, -3.7449, -0.0058], [1.912, -1.9075, -4.1077], [-7.4852, 0.0, -0.0058], [-3.7348, 0.0, -0.0296], [-0.0014, 0.0, -0.0296]]}}}}, "for reference, copper's vacancy, calculated alike": {"migration barrier, eV": {"r²SCAN": 0.81, "PBEsol": 0.82, "RPBE": 0.69}, "activation energy, with its formation, eV": {"r²SCAN": 1.96, "PBEsol": 2.07, "RPBE": 1.68}}, "doubts": ["Some of these results are doubtful; see the notes after them."], "notes_on_the_results": {"doubts": ["The potential's search left paths untried or unsettled that might be lower.", "The search found other magnetic states, lower by up to 0.13 eV in r²SCAN. Their energies are used, but their structures weren't relaxed again. r²SCAN tends to overstate metals' magnetism."]}, "run_times": ["r²SCAN relaxation of the crystal, and its stresses in each functional, in our DFT code (4 atoms): 86 s on 16 vCPUs (AMD EPYC).", "r²SCAN relaxation in our DFT code (108 atoms): 15 s on 16 vCPUs (AMD EPYC).", "r²SCAN single point, with a search for lower electronic states, in our DFT code (108 atoms): 1,029 s on 16 vCPUs (AMD EPYC).", "PBEsol single point, with a search for lower electronic states, in our DFT code (108 atoms): 137 s on 16 vCPUs (AMD EPYC).", "RPBE single point, with a search for lower electronic states, in our DFT code (108 atoms): 148 s on 16 vCPUs (AMD EPYC).", "r²SCAN vibrations in our DFT code, 5 runs (108 to 109 atoms): 14 to 128 s each on one H200.", "search for forms and paths on a learned potential (109 atoms): 13,160 s on 16 vCPUs (AMD EPYC).", "r²SCAN single points on proposed structures in our DFT code, 3 runs (109 atoms): 10 to 11 s each on one H200.", "r²SCAN relaxation in our DFT code, 7 runs (109 atoms): 8 to 13 s each on one H200.", "r²SCAN climbing-image elastic band in our DFT code, 6 runs (109 atoms): 14 to 23 s each on one H200.", "r²SCAN single point, with a search for lower electronic states, in our DFT code, 7 runs (109 atoms): 16 to 34 s each on one H200.", "PBEsol single point, with a search for lower electronic states, in our DFT code, 7 runs (109 atoms): 11 to 12 s each on one H200.", "RPBE single point, with a search for lower electronic states, in our DFT code, 7 runs (109 atoms): 12 to 17 s each on one H200."]}